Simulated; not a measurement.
{"series": "Pairs of Hf on a site of Al with a defect on a site of O in α-Al2O3, at the charge -1", "what_changes": "the partner", "about": "These values are gathered from the members' own records, and the series may have further members that aren't given here. A pair of members is compared in the methods that have both. The methods disagree on it if two put it in opposite orders, each by more than any stated margin, and it's otherwise too close to tell if one is within that margin. Signs are counted likewise. A percentage is null where the mean size is within the margin. Agreement between methods doesn't show that they're right.", "quantities": [{"quantity": "the relaxation volume with the Fermi level tied to the valence band's edge, in Å³", "methods_and_checks": ["Plane-wave PAW DFT, from supercells' stresses, with each method on its own lattice. Against measurements, and as a share of their mean size, HSE06 missed the volumes of 12 dopants in Si, Ge, GaAs and diamond by 20% on average, the pressure shifts of 16 levels in Si, Ge, GaAs and InP by 19%, and the traceless dipoles of 6 defects in Si and diamond by 26%, with every clear sign right. Most of those levels' shifts are largely the band's own. No other host was checked, and so no oxide or nitride."], "members": [{"member": "C on a site of O", "HSE06": 17.4, "DD-r²SCAN": 17.3, "r²SCAN": 17.2}, {"member": "F on a site of O", "HSE06": 15.2, "DD-r²SCAN": 14.9, "r²SCAN": 15.1}, {"member": "N on a site of O", "HSE06": 14.5, "DD-r²SCAN": 14.5, "r²SCAN": 14.3}, {"member": "a vacancy of O", "HSE06": 9.9, "DD-r²SCAN": 9.8, "r²SCAN": 9.7}], "agreement": {"margin": 0.7, "all methods": {"on_each_member's_sign": {"agree": 4, "disagree": 0}, "on_each_pair's_order": {"agree": 5, "disagree": 0, "too_close_to_tell": 1}}, "DD-r²SCAN against HSE06": {"on_each_member's_sign": {"agree": 4, "disagree": 0}, "on_each_pair's_order": {"agree": 5, "disagree": 0, "too_close_to_tell": 1}, "mean_difference": -0.125, "mean_absolute_difference_as_percent_of_the_mean_size": 0.9, "mean_absolute_difference_in_changes_between_members_as_percent_of_their_mean_size": 3.9}, "r²SCAN against HSE06": {"on_each_member's_sign": {"agree": 4, "disagree": 0}, "on_each_pair's_order": {"agree": 5, "disagree": 0, "too_close_to_tell": 1}, "mean_difference": -0.175, "mean_absolute_difference_as_percent_of_the_mean_size": 1.2, "mean_absolute_difference_in_changes_between_members_as_percent_of_their_mean_size": 1.3}}}]}